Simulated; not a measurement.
{"reaction": "Mo(N(CH3)2)4 + Al(C2H5)3 → Mo(N(CH3)2)3(C2H5) + Al(N(CH3)2)(C2H5)2", "what": "Exchange of ligands in the gas: N(CH3)2 on Mo changes places with C2H5 on the Al of Al(C2H5)3.", "about": "One reaction of two uncharged molecules in the gas. The first is a precursor for atomic layer or chemical vapour deposition, a fragment of one or the product of its earlier exchanges, and the other a co-reactant, etchant, by-product or radical that it may meet. Such reactions run where doses overlap, and are only analogues of those on a surface. The reaction was listed by rule, so the same pair may react faster in another way, and its molecules may never have been made. Each is taken as a monomer, though some, such as BH3 and many of Al's, dimerise. Formulas show which atoms are joined, and no multiple bonds.", "method": {"program": "PySCF 2.15.1, in Gaussian basis sets with density fitting. Elements beyond Kr have scalar-relativistic core potentials, and lighter ones no relativity.", "search": "The learned potential OrbMol-v2 searched each molecule's shapes, conformers and spins. It sought the path from random guesses with the bonds half made, and by drawing the free molecules together, and followed each saddle down on both sides. Isomers of one complex are taken to interconvert freely.", "structures": "The lowest few forms of each molecule and the lowest path's saddles were relaxed in ωB97X-D3(BJ), in def2-TZVP with def2-SVP on C and H. So were that path's intermediates, and the reactants' complex and the deepest one where the potential binds them by over 34 kJ/mol, in one whole spin. That functional also gave the harmonic vibrations (by finite differences), the dipoles, the Mayer bond orders and the Hirshfeld charges, whose free atoms are spherical, spin-restricted Hartree–Fock ones.", "energies": "Single points on those structures in def2-TZVPD, with no counterpoise correction. ωB97M-V is the main method, and each molecule has the spin that is lowest in it. Open shells are unrestricted, and so is a singlet saddle, pair's complex or molecule with a partly filled d shell, where ωB97X-D3(BJ) finds that lower. Those states were tested for stability only in that functional, from which the others start. The d⁰ molecules of Cr, Ru and Os were tested too, unless a doubt says otherwise, but are taken as open shells only where all four functionals prefer that by 8 kJ/mol or more, since exact exchange favours it. Other singlet molecules are restricted and untested. r²SCAN has no exact exchange, and usually puts barriers too low. Spin–orbit coupling is left out, but for the levels of free O, OH and halogen atoms, which are from separate first-order PBE0 runs in our DFT code.", "thermal_terms": "Ideal gases at 1 bar, of rigid rotors with unscaled harmonic vibrations, each in one conformer. The entropy of modes under about 100 cm⁻¹ is damped by Grimme's formula. All the methods share these terms."}, "known_errors": ["Against measurements on small molecules, ωB97M-V missed three of our five marks. Its reaction enthalpies are off by 7 kJ/mol on average (8%) in 27 cases with no transition metal, which passed, and by 20 (24%) in 14 with one, which missed. Its 16 rates of abstraction are off threefold on average, which passed. Its 12 other rates are off twentyfold, and their changes between like cases by 106%, which missed. The worst are its only two of transition metals: Ti(NMe2)4 with NH3 is ten million times too slow, for no known reason, and Fe(CO)4 with H2, which changes spin, 20,000 times too fast. Its 20 activation energies are off by 7 kJ/mol (42%), which missed. In that order CCSD(T), which lacks that Ti case, is off by 6%, 16%, elevenfold, eightfold and 21%. Four more cases have no calculated rate. Nearly all the rates are of silanes and germanes, and none is of Mo, W, Ru, Rh or Ir, nor of an exchange between centres, a silylation, an addition to an oxo or a transfer of O.", "In 47 random cases with a rate, most of them small, a separate search from other random starts gave one over ten times higher in 1 (2%), by 300,000 times, and over ten times lower in 2.", "DFT refines only the potential's lowest saddle for a stage, unless that fails. "], "molecules": {"Mo(N(CH3)2)4": {"spin": "singlet", "reacting_bonds": ["Mo–N 1.93 Å, order 0.96"], "charges_e": ["Mo +0.64"], "dipole_D": 0.0, "symmetry_number": 4}, "Al(C2H5)3": {"spin": "singlet", "reacting_bonds": ["Al–C 1.96 Å, order 1.03"], "charges_e": ["Al +0.57"], "dipole_D": 0.0, "symmetry_number": 3}, "Mo(N(CH3)2)3(C2H5)": {"spin": "singlet", "other_spins_over_it_kJ_mol": {"triplet": {"ωB97M-V": 5.8, "PW6B95-D3(BJ)": 7.4, "PBE0-D3(BJ)": -0.2, "r²SCAN-D4": -5.0}}, "reacting_bonds": ["Mo–C 2.10 Å, order 1.05"], "charges_e": ["Mo +0.62"], "dipole_D": 1.2, "symmetry_number": 1}, "Al(N(CH3)2)(C2H5)2": {"spin": "singlet", "reacting_bonds": ["Al–N 1.78 Å, order 1.15"], "charges_e": ["Al +0.55"], "dipole_D": 0.29, "symmetry_number": 1}}, "reaction_enthalpy_at_298_K_kJ_mol": {"ωB97M-V": -4.6, "PW6B95-D3(BJ)": -5.2, "PBE0-D3(BJ)": -2.1, "r²SCAN-D4": -3.8, "range": "3.1 kJ/mol, of values near zero", "signs": "agree"}, "of_which_zero_point_kJ_mol": 2.5, "reaction_entropy_at_298_K_J_mol_K": 24.3, "ωB97M-V_reaction_free_energy_at_1_bar_kJ_mol": {"100 °C": -14.1, "200 °C": -17.0, "300 °C": -20.1, "400 °C": -23.2}, "paths": [{"whole_spin": "singlet", "tries": 296, "path": "The lowest found, which DFT didn't confirm whole, so it has no rate. A lower one may exist.", "stages": [{"no_saddle_in_DFT": "The potential has one between the reactants' complex and an intermediate with both the old and the new bonds. Its run crashed, or ran out of time or memory."}, {"imaginary_mode_cm-1": "72i", "enthalpy_over_the_free_reactants_at_298_K_kJ_mol": {"ωB97M-V": -20.8, "PW6B95-D3(BJ)": -26.1, "PBE0-D3(BJ)": -13.1, "r²SCAN-D4": -13.5, "range": "13.0 kJ/mol, 71% of their mean size", "signs": "agree"}, "of_which_zero_point_kJ_mol": 10.0, "entropy_at_298_K_J_mol_K": -212.3, "parting": ["Mo–N 3.31 Å, order 0.07", "Al–C 2.90 Å, order 0.13"], "forming": ["Mo–C 2.15 Å, order 0.94", "Al–N 1.80 Å, order 1.02"], "charge_on_the_first_reactants_atoms_e": 0.06, "structure_Å": "Mo 0.00 0.00 0.00; C -2.98 0.30 0.25; H -3.78 0.11 -0.49; H -2.82 -0.63 0.82; H -3.36 1.07 0.95; N -1.75 0.71 -0.39; C -1.91 1.99 -1.07; H -0.96 2.30 -1.53; H -2.22 2.79 -0.38; H -2.67 1.93 -1.87; C 2.36 -0.98 2.79; H 3.11 -1.36 3.50; H 2.20 0.09 3.00; H 1.41 -1.49 2.99; N 2.76 -1.18 1.41; C 3.93 -0.38 1.09; H 4.31 -0.62 0.08; H 3.72 0.70 1.13; H 4.76 -0.57 1.80; C 0.14 0.04 -2.96; H 0.60 -0.73 -3.61; H -0.90 -0.23 -2.78; H 0.16 1.00 -3.51; N 0.86 0.16 -1.69; C 2.26 0.51 -1.89; H 2.35 1.48 -2.41; H 2.78 -0.25 -2.50; H 2.76 0.58 -0.92; C 1.19 2.39 1.39; H 0.51 3.26 1.42; H 1.76 2.43 0.45; H 1.91 2.50 2.22; N 0.47 1.14 1.48; C -0.41 1.04 2.62; H -0.99 0.10 2.57; H 0.15 1.01 3.57; H -1.13 1.88 2.67; Al 2.37 -2.73 0.59; C 1.89 -4.27 1.72; H 1.21 -3.97 2.54; H 2.83 -4.59 2.23; C 1.30 -5.46 0.95; H 1.09 -6.33 1.59; H 1.98 -5.80 0.15; H 0.35 -5.19 0.46; C 3.02 -3.05 -1.23; H 3.64 -2.21 -1.58; H 3.72 -3.91 -1.16; C 1.94 -3.36 -2.27; H 1.31 -4.21 -1.97; H 2.36 -3.61 -3.26; H 1.26 -2.50 -2.40; C -0.44 -2.08 0.25; H 0.33 -2.88 0.36; H -0.93 -2.09 1.25; C -1.41 -2.63 -0.82; H -0.93 -2.65 -1.81; H -1.74 -3.66 -0.60; H -2.31 -2.00 -0.91"}], "lowest_complexes_found": [{"what": "the products' complex", "enthalpy_over_the_free_reactants_at_298_K_kJ_mol": {"ωB97M-V": -119.5, "PW6B95-D3(BJ)": -115.9, "PBE0-D3(BJ)": -95.2, "r²SCAN-D4": -102.4, "range": "24.3 kJ/mol, 22% of their mean size", "signs": "agree"}, "entropy_at_298_K_J_mol_K": -258.9, "parting": ["Mo–N 2.42 Å, order 0.29", "Al–C 4.21 Å, order 0.00"], "forming": ["Mo–C 2.10 Å, order 1.09", "Al–N 1.92 Å, order 0.67"], "other_bonds_between_the_two": ["Mo–C 2.61 Å, order 0.19", "Mo–H 2.24 Å, order 0.12", "N–Al 1.93 Å, order 0.59"], "charge_on_the_first_reactants_atoms_e": 0.16, "spin_on_them": 0.0}, {"what": "the reactants' complex", "enthalpy_over_the_free_reactants_at_298_K_kJ_mol": {"ωB97M-V": -93.9, "PW6B95-D3(BJ)": -100.7, "PBE0-D3(BJ)": -85.9, "r²SCAN-D4": -85.7, "range": "15.0 kJ/mol, 16% of their mean size", "signs": "agree"}, "entropy_at_298_K_J_mol_K": -217.6, "parting": ["Mo–N 2.12 Å, order 0.57", "Al–C 2.01 Å, order 0.93"], "forming": ["Mo–C 3.02 Å, order 0.13", "Al–N 1.98 Å, order 0.48"], "charge_on_the_first_reactants_atoms_e": 0.34}, {"what": "an intermediate that of the reacting bonds has only the old Al–C and the new Mo–C and the new Al–N, off the path that was found", "enthalpy_over_the_free_reactants_at_298_K_kJ_mol": {"ωB97M-V": -63.6, "PW6B95-D3(BJ)": -75.9, "PBE0-D3(BJ)": -48.3, "r²SCAN-D4": -57.0, "range": "27.6 kJ/mol, 45% of their mean size", "signs": "agree"}, "entropy_at_298_K_J_mol_K": -237.7, "parting": ["Mo–N 2.43 Å, order 0.25", "Al–C 2.05 Å, order 0.73"], "forming": ["Mo–C 2.58 Å, order 0.35", "Al–N 1.89 Å, order 0.67"], "other_bonds_between_the_two": ["Mo–Al 2.65 Å, order 0.21", "Mo–C 2.65 Å, order 0.27"], "charge_on_the_first_reactants_atoms_e": 0.12}]}], "doubts": ["Some of these results are doubtful; see the notes after them."], "notes_on_the_results": {"doubts": ["Mo(N(CH3)2)3(C2H5) is lower as a triplet in r²SCAN-D4 (5 kJ/mol), but every method's values are for the singlet.", "A complex mixes spins (⟨S²⟩ is 0.52 in ωB97M-V, for 0), so one determinant describes it poorly, and nothing was projected out."]}, "run_times": ["search over shapes, conformers and spins, with the learned potential OrbMol-v2, 2 runs (35 to 37 atoms): 236 to 253 s each on 16 vCPUs (AMD EPYC).", "ωB97X-D3(BJ) relaxations and vibrations, and single points in four functionals, in PySCF, 2 runs (35 to 37 atoms): 6,836 to 9,004 s each on 16 vCPUs (AMD EPYC).", "search over shapes, conformers and spins, with the learned potential OrbMol-v2, 2 runs (22 to 24 atoms): 98 to 120 s each on 4 vCPUs (AMD EPYC).", "ωB97X-D3(BJ) relaxations and vibrations, and single points in four functionals, in PySCF, 2 runs (22 to 24 atoms): 856 to 1,207 s each on 8 vCPUs (AMD EPYC, Intel Xeon).", "search for a reaction's path, with the learned potential OrbMol-v2 (59 atoms): 8,527 s on 16 vCPUs (AMD EPYC).", "a saddle search in PySCF, with no result as it passed its time limit: 60,004 s on 32 vCPUs (AMD EPYC).", "a saddle search in PySCF, with no result as it passed its time limit: 60,004 s on 60 vCPUs (Intel Xeon).", "ωB97X-D3(BJ) saddle search and vibrations, and single points in four functionals, in PySCF (59 atoms): 46,033 s on 32 vCPUs (Intel Xeon).", "ωB97X-D3(BJ) relaxation of a complex, its vibrations, and single points in four functionals, in PySCF, 3 runs (59 atoms): 33,796 to 50,487 s each on 32 vCPUs (AMD EPYC, Intel Xeon).", "search for a reaction's path, with the learned potential OrbMol-v2 (59 atoms): 4,581 s on 32 vCPUs (Intel Xeon)."]}